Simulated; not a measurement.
{"series": "Local modes of an interstitial H paired with another defect, in zinc-blende GaP", "what_changes": "the partner, with the pair's charge", "about": "These values are gathered from the members' own records, and the series may have further members that aren't given here. A pair of members is compared in the methods that have both. The methods disagree on it if two put it in opposite orders, each by more than any stated margin, and it's otherwise too close to tell if one is within that margin. Signs are counted likewise. A percentage is null where the mean size is within the margin. Agreement between methods doesn't show that they're right.", "quantities": [{"quantity": "the harmonic wavenumber of the highest local vibrational mode of the defect's light atoms and their neighbours, in cm⁻¹", "methods_and_checks": ["Plane-wave PAW DFT in VASP, by finite displacements, in cells of 64 to 224 sites. Each method relaxes the defect itself, on one fixed lattice. A mode counts as local only outside the host's phonon bands, so a defect with none may still vibrate faster than one whose mode lies in a gap between them. Another method's value is for the mode that is highest in r²SCAN, though it may not be that method's own highest. It's r²SCAN's value times their ratio, which may be from a smaller cell or fewer k-points. A small v is a vacancy. For modes of H, r²SCAN passed a check against 43 measured lines, mostly stretches, in Si, Ge, III–V and II–VI compounds and oxides. Taking the anharmonic fundamental where one is given, it was 3.3% off on average and 12% at worst, and its changes between defects in one host were 15% off, with the right sign in all 61 that were over 3%. Ten of those stretches have only a harmonic value, which was 5% too high on average. With the same anharmonic shifts, HSE06 was about 4% off (mostly too high), PBEsol 6% (mostly too low) and RPBE 3%."], "members": [{"member": "v_Ga–H_i(-2)", "note": "In r²SCAN it lies 487% above the host's phonon bands. The light atom with the largest share is H (97%), which is nearest to P at 1.42 Å.", "r²SCAN": 2334.0, "HSE06": 2341.0, "PBEsol": 2163.0, "RPBE": 2264.0}, {"member": "v_Ga–H_i(0)", "note": "In r²SCAN it lies 501% above the host's phonon bands. The light atom with the largest share is H (97%), which is nearest to P at 1.41 Å. A small gap between its levels may soften it.", "r²SCAN": 2391.0, "HSE06": 2418.0, "PBEsol": 2228.0, "RPBE": 2321.0}, {"member": "v_P–H_i(+2)", "note": "In r²SCAN it lies 290% above the host's phonon bands. The light atom with the largest share is H (99%), which is nearest to Ga at 1.63 Å.", "r²SCAN": 1551.0, "HSE06": 1537.0, "PBEsol": 1479.0, "RPBE": 1443.0}, {"member": "v_P–H_i(-1)", "note": "In r²SCAN it lies 298% above the host's phonon bands. The light atom with the largest share is H (98%), which is nearest to Ga at 1.60 Å.", "r²SCAN": 1583.0, "HSE06": 1710.0}, {"member": "v_P–H_i(0)", "note": "In r²SCAN it lies 109% above the host's phonon bands. The light atom with the largest share is H (97%), which is nearest to Ga at 1.84 Å and Ga at 1.84 Å. It's sensitive to the cell's size.", "r²SCAN": 829.0, "PBEsol": 852.0, "RPBE": 898.0}, {"member": "H_i–H_i(0)", "note": "In r²SCAN it lies 934% above the host's phonon bands. The light atom with the largest share is H (50%), which is nearest to H at 0.75 Å.", "r²SCAN": 4111.0, "HSE06": 4116.0, "PBEsol": 3788.0, "RPBE": 4015.0}, {"member": "N_P–H_i(+1)", "note": "In r²SCAN it lies 737% above the host's phonon bands. The light atom with the largest share is H (94%), which is nearest to N at 1.03 Å.", "r²SCAN": 3327.0, "HSE06": 3401.0, "PBEsol": 3216.0, "RPBE": 3272.0}, {"member": "N_P–H_i(-1)", "note": "In r²SCAN it lies 234% above the host's phonon bands. The light atom with the largest share is H (99%), which is nearest to Ga at 1.77 Å and Ga at 1.77 Å.", "r²SCAN": 1329.0, "HSE06": 1301.0, "PBEsol": 1251.0, "RPBE": 1258.0}, {"member": "N_P–H_i(0)", "note": "In r²SCAN it lies 614% above the host's phonon bands. The light atom with the largest share is H (93%), which is nearest to N at 1.05 Å.", "r²SCAN": 2841.0, "HSE06": 2970.0, "PBEsol": 2789.0, "RPBE": 2823.0}, {"member": "O_P–H_i(+2)", "note": "In r²SCAN it lies 800% above the host's phonon bands. The light atom with the largest share is H (94%), which is nearest to O at 0.97 Å.", "r²SCAN": 3579.0, "HSE06": 3656.0, "PBEsol": 3405.0, "RPBE": 3481.0}, {"member": "O_P–H_i(0)", "note": "In r²SCAN it lies 436% above the host's phonon bands. The light atom with the largest share is H (99%), which is nearest to Ga at 1.53 Å.", "r²SCAN": 2133.0, "HSE06": 2129.0, "PBEsol": 1992.0}, {"member": "Mg_Ga–H_i(0)", "note": "In r²SCAN it lies 535% above the host's phonon bands. The light atom with the largest share is H (98%), which is nearest to P at 1.40 Å and Mg at 1.92 Å.", "r²SCAN": 2527.0, "HSE06": 2573.0, "PBEsol": 2298.0, "RPBE": 2366.0}, {"member": "Si_Ga–H_i(0)", "note": "In r²SCAN it lies 359% above the host's phonon bands. The light atom with the largest share is H (97%), which is nearest to Si at 1.54 Å.", "r²SCAN": 1827.0, "HSE06": 1801.0, "PBEsol": 1690.0, "RPBE": 1750.0}, {"member": "S_P–H_i(0)", "note": "In r²SCAN it lies 326% above the host's phonon bands. The light atom with the largest share is H (99%), which is nearest to Ga at 1.62 Å.", "r²SCAN": 1695.0, "HSE06": 1673.0, "PBEsol": 1577.0, "RPBE": 1577.0}, {"member": "Zn_Ga–H_i(0)", "note": "In r²SCAN it lies 515% above the host's phonon bands. The light atom with the largest share is H (98%), which is nearest to P at 1.41 Å and Zn at 1.87 Å.", "r²SCAN": 2446.0, "HSE06": 2519.0, "PBEsol": 2334.0, "RPBE": 2409.0}, {"member": "Cd_Ga–H_i(0)", "note": "In r²SCAN it lies 538% above the host's phonon bands. The light atom with the largest share is H (98%), which is nearest to P at 1.40 Å and Cd at 1.98 Å.", "r²SCAN": 2536.0, "HSE06": 2583.0, "PBEsol": 2417.0, "RPBE": 2494.0}, {"member": "Te_P–H_i(0)", "note": "In r²SCAN it lies 322% above the host's phonon bands. The light atom with the largest share is H (99%), which is nearest to Ga at 1.62 Å.", "r²SCAN": 1679.0, "HSE06": 1656.0, "PBEsol": 1566.0, "RPBE": 1588.0}], "agreement": {"margin": 10.0, "all methods": {"on_each_member's_sign": {"agree": 17, "disagree": 0}, "on_each_pair's_order": {"agree": 130, "disagree": 4, "too_close_to_tell": 1}}, "HSE06 against r²SCAN": {"on_each_member's_sign": {"agree": 16, "disagree": 0}, "on_each_pair's_order": {"agree": 117, "disagree": 2, "too_close_to_tell": 1}, "mean_difference": 30.9, "mean_absolute_difference_as_percent_of_the_mean_size": 1.9, "mean_absolute_difference_in_changes_between_members_as_percent_of_their_mean_size": 6.8}, "PBEsol against r²SCAN": {"on_each_member's_sign": {"agree": 16, "disagree": 0}, "on_each_pair's_order": {"agree": 118, "disagree": 1, "too_close_to_tell": 1}, "mean_difference": -131.0, "mean_absolute_difference_as_percent_of_the_mean_size": 5.8, "mean_absolute_difference_in_changes_between_members_as_percent_of_their_mean_size": 8.4}, "RPBE against r²SCAN": {"on_each_member's_sign": {"agree": 15, "disagree": 0}, "on_each_pair's_order": {"agree": 102, "disagree": 2, "too_close_to_tell": 1}, "mean_difference": -69.5, "mean_absolute_difference_as_percent_of_the_mean_size": 3.4, "mean_absolute_difference_in_changes_between_members_as_percent_of_their_mean_size": 5.5}}}]}